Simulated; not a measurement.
{"solid": "RhH", "about": "A crystal that was tested as a rival to conductors in their atomic layer deposition. It may be unstable, or no solid at these temperatures. It was relaxed from a database's structure, with no shaking. No other forms were searched, so this needn't be the lowest or the usual one.", "method": "Plane-wave PAW DFT, with no Hubbard U or spin–orbit coupling. rev-vdW-DF2 made the structures, and the other functionals are single points on those. Each energy had a search for lower electronic states, and is extrapolated to no smearing. optB88-vdW is close kin to rev-vdW-DF2, so their agreement shows little, and RPBE has no dispersion, which leaves layered and molecular crystals strained or unbound. Every functional's thermal terms come from rev-vdW-DF2's harmonic phonons (by phonopy), at a fixed volume, with no electronic, magnetic or configurational entropy. Melting, sublimation and other changes of phase are ignored.", "lab_check": "This sort of solid hasn't been checked against measurements here.", "formation_in_eV_an_atom": {"from": "solid Rh and H₂ as an ideal gas at 1 bar", "static_energy": {"rev-vdW-DF2": 0.08, "r²SCAN+rVV10": 0.036, "optB88-vdW": 0.116, "RPBE": 0.125}, "agreement_on_that": "The methods agree on the sign, and range over 0.09 eV an atom, or 100% of their mean.", "enthalpy_at_298_K": {"rev-vdW-DF2": 0.04, "r²SCAN+rVV10": -0.004, "optB88-vdW": 0.076, "RPBE": 0.085}, "free_energy_at_200_°C": {"rev-vdW-DF2": 0.156, "r²SCAN+rVV10": 0.112, "optB88-vdW": 0.192, "RPBE": 0.201}, "free_energy_at_300_°C": {"rev-vdW-DF2": 0.179, "r²SCAN+rVV10": 0.135, "optB88-vdW": 0.215, "RPBE": 0.224}, "free_energy_at_400_°C": {"rev-vdW-DF2": 0.201, "r²SCAN+rVV10": 0.157, "optB88-vdW": 0.237, "RPBE": 0.246}}, "in_rev-vdW-DF2": {"space_group": "Fm-3m (225)", "volume_in_Å³_an_atom": 8.14, "shortest_distances_in_Å": {"H–H": 2.845, "H–Rh": 2.012, "Rh–Rh": 2.845}, "structure": {"cell": {"a_Å": 2.845, "b_Å": 2.845, "c_Å": 2.845, "alpha": 60.0, "beta": 60.0, "gamma": 60.0}, "fractional_positions": "H 0.5000 0.5000 0.5000; Rh 0.0000 0.0000 0.0000"}, "phonons": {"atoms_in_the_supercell": 54, "highest_in_cm⁻¹_with_no_LO–TO_splitting": 592, "zero_point_energy_in_eV_an_atom": 0.05, "entropy_at_298_K_in_J/K_a_mole_of_formula_units": 48.8}}, "moments_in_μB": {"r²SCAN+rVV10": {"largest_on_an_atom": 0.77, "net_a_formula_unit": 0.77}, "RPBE": {"largest_on_an_atom": 0.34, "net_a_formula_unit": 0.34}}, "doubts": ["Only collinear magnetic orders that fit this cell were searched."], "run_times": ["rev-vdW-DF2 relaxation of a crystal (2 atoms): 4 s on 16 vCPUs (AMD EPYC).", "rev-vdW-DF2 single point, with a search for lower electronic states (2 atoms): 8 s on 16 vCPUs (AMD EPYC).", "r²SCAN+rVV10 single point, with a search for lower electronic states (2 atoms): 12 s on 16 vCPUs (AMD EPYC).", "optB88-vdW single point, with a search for lower electronic states (2 atoms): 8 s on 16 vCPUs (AMD EPYC).", "RPBE single point, with a search for lower electronic states (2 atoms): 11 s on 16 vCPUs (AMD EPYC).", "rev-vdW-DF2 forces for phonopy's finite displacements, in the DFT code (54 atoms): 33 s on 16 vCPUs (AMD EPYC)."]}